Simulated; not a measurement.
{"formula": "Cu3Cr8SnS16", "space_group": "R3m", "property": "band gap", "method": {"name": "HSE06, without phonons or spin–orbit coupling", "program": "dft", "known_error": "In our tests HSE06 and r²SCAN disagreed on which magnets are half-metals, as on Co₂MnSi and Co₂FeSi, and we have no test of one spin's gap against measurement."}, "notes": ["HSE06 exaggerates a metal's splitting of the spins, and can make a half-metal of one that really has no such gap, or no moments.", "The calculation keeps the crystal's symmetry, so it could miss a gap that needs orbitals or charges to order, or atoms to pair.", "The remaining notes are on the crystal's structure and ground state.", "Without a U, r²SCAN can turn an insulating sulfide or selenide with moments into a metal, as r²SCAN did GaV₄S₈ in our tests, though most such metals had no gap in HSE06 either.", "r²SCAN can give a metal moments that are too large, or that the real one lacks, and can choose the wrong order."], "caution": "The crystal's structure or ground state is in some doubt; see the notes after the results.", "structure": {"cell": {"a": 7.069, "c": 34.46}, "sites": [["Cu", "3a", 0, 0, 0], ["Cu", "3a", 0, 0, 0.1247], ["Cu", "3a", 0, 0, 0.5008], ["Cr", "3a", 0, 0, 0.3168], ["Cr", "3a", 0, 0, 0.8108], ["Cr", "9b", 0.1618, 0.8382, 0.8926], ["Cr", "9b", 0.1627, 0.8373, 0.3982], ["Sn", "3a", 0, 0, 0.6256], ["S", "3a", 0, 0, 0.1909], ["S", "3a", 0, 0, 0.4349], ["S", "3a", 0, 0, 0.6955], ["S", "3a", 0, 0, 0.9323], ["S", "9b", 0.1481, 0.8519, 0.2682], ["S", "9b", 0.1572, 0.8428, 0.7697], ["S", "9b", 0.1772, 0.8228, 0.0233], ["S", "9b", 0.1774, 0.8226, 0.5208]], "relaxed_in": "r²SCAN", "starting_structure": "a guess, made by putting other elements into another crystal's structure, and relaxing or resizing it with learned potentials"}, "values": {"band_gap_eV": 0.0, "gap_of_one_spin_eV": 0.45}, "ground_state": {"method": "r²SCAN", "program": "dft", "energy_above_hull_meV_per_atom": 0, "band_gap_eV": 0.0, "band_gap_with_spin_orbit_eV": 0.0, "magnetic_order": "ferromagnetic", "kind_of_order_is_decided_in_this_method": false}, "notes_on_the_results": {"notes": ["It is a half-metal in HSE06: the minority spin has a gap of 0.45 eV, with the Fermi level about 0.2 eV above the gap's lower edge.", "In r²SCAN it isn't a half-metal.", "The remaining notes are on the crystal's structure and ground state.", "The magnetic order is undecided, since the lowest states are too close to rank with confidence."]}, "run_times": {"this_property": ["HSE06 single point with band energies, 2 runs (28 atoms, 32 k-points, bands at 5 k-points, spin-polarised): 2.6 min each on 32 vCPUs (AMD EPYC).", "PBEsol+U single point, 6 runs (28 atoms, 4 k-points, spin-polarised): 9 to 21 s each on 4 vCPUs (AMD EPYC), summing to 96 s.", "PBEsol+U search for the lowest filling of the orbitals (28 atoms, 4 k-points, spin-polarised, light settings): 37 s on 4 vCPUs (AMD EPYC).", "Together these used 2.9 vCPU-hours."]}}